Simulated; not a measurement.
{"formula": "FrTl5Br6", "space_group": "C2/m", "property": "orbital make-up of the electronic states", "method": {"name": "r²SCAN+rVV10, with Löwdin's projections of the states", "program": "our DFT code", "known_error": "In our tests on 61 crystals, our DFT code and VASP agreed within 0.05 eV on a centre and 1 point on a share nine times in ten, but another choice of orbitals often changes a share by 10 to 60% of itself, and typically moves a centre by 0.1 eV, or by 0.3 for an early metal's d and 0.7 for a metal's p."}, "notes": ["Our DFT code projects the states on free atoms' orbitals, made orthogonal by Löwdin's method, and our own script averages over energy, so counts and shares are approximate.", "A shell's centre is the mean energy of the middle 80% of its filled states, over all its element's atoms, and its marks are the means around their 10% and 90% points. Its count includes its share of the bonds, so a formally empty shell has one too.", "Energies are from the valence-band top, and states are counted down to −17 eV. A shell may have gaps between its marks, so its centre is a mean and needn't be a level. Weight in a distant band can pull a mark far out, and the centre too.", "The shares of the highest filled and the lowest empty state are means over any states that are degenerate with them. Those within 0.3 eV can differ, since a flatter band nearby can outweigh that state.", "The rest of the states lies in shells that aren't named, such as most elements' outer s, or in no orbital, as between the atoms. Most metals' empty p shells aren't projected on, so their neighbours' counts and shares take in part of that weight.", "These states are calculated without spin–orbit coupling, which would split Br 4p and Tl 6p.", "The remaining notes are on the crystal's structure and ground state.", "Nearly all the compounds of Fr from which the hull is built are copies of like elements' compounds, so a missing competing phase is likelier than usual.", "Without spin–orbit coupling, the gap in r²SCAN+rVV10 of a halide of Tl or Pb is typically about 10% too narrow.", "With spin–orbit coupling a gap in r²SCAN+rVV10 is usually too narrow, so it needn't be nearer the real one than the gap without."], "values": {"filled_shells": {"Tl 6s": {"electrons_per_atom": 2.0, "centre_eV": -3.74, "lower_mark_eV": -4.8, "upper_mark_eV": -0.5}, "Tl 6p": {"electrons_per_atom": 0.8, "centre_eV": null, "lower_mark_eV": null, "upper_mark_eV": -1.3}, "Br 4p": {"electrons_per_atom": 5.4, "centre_eV": -1.72, "lower_mark_eV": -3.4, "upper_mark_eV": -0.7}}, "shares_within_0.3_eV_of_the_valence_band_top_percent": {"Br 4p": 66, "Tl 6s": 31, "Tl 6p": 2, "the rest": 1}, "shares_within_0.3_eV_of_the_conduction_band_bottom_percent": {"Tl 6p": 80, "Br 4p": 3, "Tl 6s": 1, "the rest": 16}, "shares_of_the_highest_filled_state_percent": {"Br 4p": 65, "Tl 6s": 34, "the rest": 1}, "shares_of_the_lowest_empty_state_percent": {"Tl 6p": 85, "Br 4p": 1, "the rest": 15}}, "structure": {"cell": {"a": 8.307, "b": 14.021, "c": 8.245, "beta": 108.78}, "sites": [["Fr", "2a", 0, 0, 0], ["Tl", "2d", 0, 0.5, 0.5], ["Tl", "4g", 0, 0.3294, 0], ["Tl", "4h", 0, 0.1581, 0.5], ["Br", "4i", 0.2806, 0, 0.7582], ["Br", "8j", 0.2313, 0.3222, 0.7317]], "relaxed_in": "r²SCAN+rVV10", "starting_structure": "a guess, made by putting other elements into another crystal's structure, with its cell estimated from like compounds, by learned potentials and a fit to DFT's volumes"}, "ground_state": {"method": "r²SCAN+rVV10", "program": "our DFT code", "energy_above_hull_meV_per_atom": 45, "magnetic_order": "none"}, "notes_on_the_results": {"notes": ["Part of Tl 6p lies far down, among the s bands, which pull its lower mark down to −14.0 eV, and can pull its centre too, which comes out at −3.84 eV, so neither is given as a value."]}, "run_times": {"this_property": ["Our DFT code, r²SCAN+rVV10 single point with density of states (12 atoms, 4×4×4 k-mesh, 448-point k-mesh for the density of states): 51 s on 16 vCPUs (Intel Xeon)."]}}